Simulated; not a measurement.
{"material": "P4₂/nmc ZrO₂(101) on Imma SiB₃(110)", "family": "junctions of semiconductors and insulators", "design": {"substrate": "SiB3", "film": "ZrO2 P4_2/nmc", "fit": 1}, "method": "One abrupt interface between two stoichiometric slabs in vacuum, at 0 K, with the film strained to the substrate. Indices are on the axes of each space group's standard setting. Each crystal was relaxed beforehand in r²SCAN+rVV10 in VASP. The learned potential PET-MAD ranked its faces and endings, and with D3 chose the arrangement, and but for magnetic metals and some other magnets set the film's thinning and inner displacements and each slab's far face, which DFT holds as they are. r²SCAN+rVV10 in our DFT code (PAW, 480 eV, dipole correction) relaxed up to 6 Å on each side of the interface, and the same atoms of each slab alone, for up to three pairs of endings. The values are those of the pair with the highest work of separation less the cost of its two cuts, which is the potential's less what the bare slabs gain in DFT. Band edges are those of the unstrained bulk crystals in HSE06, plus any spin–orbit shift from r²SCAN in VASP, lined up by the atoms' potentials in each slab's middle, and followed to the interface along any field there.", "check_against_measurements": {"summary": "The valence offsets were compared with published measurements on 103 pairs, whatever face was measured, and the conduction offsets on 40, many of them derived from measured gaps. They were 0.91 and 0.93 eV off (root mean square). Half of the valence offsets were within 0.38 eV, but 19 missed by over 1 eV, and the worst by 3.9 eV. Sorted afterwards, those with a face that is said to be made neutral by a partly filled plane, or with a warning of a field, did no better than predicting no change, and those with a gap of over 6 eV were about 1.2 eV off. The work and the dipole are unchecked. About a fifth of the library was added after this comparison: most of its magnets, ordered alloys and semimetals, every crystal of over 24 atoms, and those with Pr, Nd or a noble gas.", "properties": {"valence offset": {"bar": "missed, with a mean error in a change of 0.92 eV, against a bar of 0.35 and 1.76 for predicting no change", "least_change_taken_as_resolved": "0.95 eV"}, "conduction offset": {"bar": "missed, with a mean error in a change of 0.70 eV, against a bar of 0.35 and 1.42 for predicting no change", "least_change_taken_as_resolved": "0.95 eV"}}}, "known_limit": "Our DFT code often warns that a k-mesh, which is shifted off Γ, lacks the crystal's symmetry. For 107 bulk crystals with that warning, the HSE06 gaps were within 0.1 eV of VASP's. Its effect on the slabs is untested.", "warnings": ["Only those faces of SiB₃ that have small cells were tried, so it may have one of lower energy.", "Nothing tests how far the two crystals would react in time, or whether this interface could be grown. Other faces, endings or oxygen contents can give very different values."], "substrate": {"formula": "SiB3", "space_group": "Imma", "lattice_lengths_A": [8.352, 12.542, 6.2], "face": "(110)", "cells_in_the_ending": 1, "outer_planes_before_relaxing": "B, SiB₂ at 0.4 Å, B₂ at 1.1 Å, Si₂B₂ at 1.6 Å", "on_the_relaxed_bare_face": "each element's outermost atom lies at a depth of 0.0 Å for B and 0.7 Å for Si", "hse06_gap_eV": 2.19, "r2scan_rvv10_gap_without_spin_orbit_coupling_eV": 1.53, "spin_orbit_coupling_included": false, "bare_ionisation_energy_eV": 5.45, "bare_electron_affinity_eV": 3.27}, "film": {"formula": "ZrO2", "space_group": "P4_2/nmc", "lattice_lengths_A": [3.596, 3.596, 5.201], "face": "(101)", "cells_in_the_ending": 1, "outer_planes_before_relaxing": "O₂, Zr₂ at 0.9 Å, O₂ at 1.6 Å, O₂ at 3.1 Å", "on_the_relaxed_bare_face": "each element's outermost atom lies at a depth of 0.0 Å for O and 0.9 Å for Zr", "note": "The lattice lengths are the unstrained crystal's, and the bare levels the strained film's.", "hse06_gap_eV": 5.69, "r2scan_rvv10_gap_without_spin_orbit_coupling_eV": 4.58, "spin_orbit_coupling_included": true, "bare_ionisation_energy_eV": 8.12, "bare_electron_affinity_eV": 2.43}, "fit": "4 cells of ZrO₂(101) on 2 of SiB₃(110), with [10-1] along [001], in 93.4 Å² and 392 atoms; the film is strained by +4.8% and −1.9% in the plane and −1.2% along its normal", "values": {"valence_offset_eV": -3.32, "conduction_offset_eV": 0.18, "work_of_separation_J_per_m2": 1.79, "shortest_distance_across_A": 1.42, "interface_dipole_eV": -0.66, "alignment": "straddling (type I), with the lower conduction edge in SiB₃ and the higher valence edge in SiB₃"}, "standard_errors": {}, "definitions": {"valence_offset_eV": "The film's valence edge less the substrate's.", "conduction_offset_eV": "The film's conduction edge less the substrate's.", "work_of_separation_J_per_m2": "The energy to part the interface into two relaxed slabs, with the film still strained.", "shortest_distance_across_A": "The shortest distance between an atom of the substrate and one of the film.", "interface_dipole_eV": "How far joining raises the film's levels against the substrate's, from where a common vacuum level puts them."}, "search": ["the learned potential PET-MAD, with D3's dispersion, relaxed 32 placings, and has a work of separation of 2.06 J/m² for this one", "SiB₃ ends, before relaxing and in one cell of its face, in B, SiB₂ at 0.4 Å, B₂ at 1.1 Å, Si₂B₂ at 1.6 Å", "ZrO₂ ends, before relaxing and in one cell of its face, in O₂, Zr₂ at 0.9 Å, O₂ at 1.6 Å, O₂ at 3.1 Å"], "other_endings": [], "bonding": "shortest distance across 1.42 Å (O–B, the film's atom first); contacts within 1.17 times their covalent radii and 0.7 Å of both atoms' shortest: O–B 3.2 per nm² at 1.42–1.45 Å, O–Si 2.1 per nm² at 1.74–1.83 Å, Zr–B 3.2 per nm² at 2.32–2.87 Å, Zr–Si 1.1 per nm² at 3.16 Å", "structure": {"cell_A": [[6.2, 0.0, 0.0], [0.0, 15.069, 0.0], [0.0, 0.0, 57.6]], "symbols": "B B B Si B B Si B B Si B B Si B B B B B B Si B B Si B B Si B B Si B B B B B B Si B B Si B B Si B B Si B B B B B B Si B B Si B B Si B B Si B B B B B B Si B B Si B B Si B B Si B B B B B B Si B B Si B B Si B B Si B B B B B B Si B B Si B B Si B B Si B B B B B B Si B B Si B B Si B B Si B B B B B B Si B B Si B B Si B B Si B B B B B B Si B B Si B B Si B B Si B B B B B B Si B B Si B B Si B B Si B B B B B B Si B B Si B B Si B B Si B B B B B B Si B B Si B B Si B B Si B B B B B B Si B B Si B B Si B B Si B B B O O Zr Zr O O O O Zr Zr O O O O Zr Zr O O O O Zr Zr O O O O Zr Zr O O O O Zr Zr O O O O Zr Zr O O O O Zr Zr O O O O Zr Zr O O O O Zr Zr O O O O Zr Zr O O O O Zr Zr O O O O Zr Zr O O O O Zr Zr O O O O Zr Zr O O O O Zr Zr O O O O Zr Zr O O O O Zr Zr O O O O Zr Zr O O O O Zr Zr O O O O Zr Zr O O O O Zr Zr O O O O Zr Zr O O O O Zr Zr O O O O Zr Zr O O O O Zr Zr O O O O Zr Zr O O O O Zr Zr O O", "substrate_atoms": 224, "positions_from_the_learned_potential_A": [[3.1, 1.93, 6.68], [3.94, 0.56, 6.91], [2.32, 0.53, 6.91], [0.01, 3.08, 7.25], [4.57, 2.04, 7.51], [1.64, 1.99, 7.54], [2.72, 4.94, 8.12], [3.12, 2.97, 8.05], [0.04, 7.03, 8.03], [0.41, 5.08, 8.21], [4.59, 0.47, 8.49], [1.71, 0.42, 8.53], [3.15, 7.03, 8.97], [4.1, 2.02, 9.24], [2.15, 1.99, 9.27], [3.15, 0.52, 9.56], [0.04, 4.18, 10.02], [5.25, 2.71, 10.33], [0.98, 2.67, 10.36], [3.11, 5.14, 10.54], [4.82, 4.28, 11.04], [1.42, 4.22, 11.1], [0.41, 7.19, 11.39], [0.02, 5.19, 11.55], [6.19, 1.8, 11.57], [2.72, 7.33, 11.67], [4.78, 2.77, 12.04], [1.39, 2.72, 12.07], [3.08, 1.88, 12.63], [5.24, 4.32, 12.76], [0.96, 4.29, 12.78], [6.18, 2.83, 13.11], [3.08, 6.47, 13.48], [4.06, 5.02, 13.8], [2.14, 4.98, 13.83], [6.18, 7.42, 13.96], [4.49, 6.59, 14.51], [1.68, 6.53, 14.55], [5.81, 1.96, 14.9], [3.08, 7.5, 15.02], [3.12, 4.12, 15.04], [3.49, 2.13, 15.16], [4.52, 5.09, 15.51], [1.71, 5.03, 15.55], [0.02, 4.2, 16.11], [4.06, 6.64, 16.24], [2.14, 6.6, 16.26], [3.12, 5.15, 16.59], [3.12, 1.25, 16.95], [5.24, 7.33, 17.28], [0.96, 7.3, 17.3], [0.02, 2.2, 17.43], [1.71, 1.37, 17.99], [4.52, 1.31, 18.03], [3.49, 4.27, 18.38], [3.12, 2.28, 18.49], [6.18, 6.43, 18.52], [5.81, 4.44, 18.63], [4.78, 7.4, 18.99], [1.39, 7.35, 19.03], [3.08, 6.51, 19.58], [2.14, 1.42, 19.71], [4.06, 1.38, 19.74], [6.18, 7.46, 20.06], [6.18, 3.57, 20.43], [0.96, 2.11, 20.75], [5.24, 2.08, 20.78], [3.08, 4.52, 20.91], [1.39, 3.68, 21.47], [4.78, 3.63, 21.5], [5.81, 6.59, 21.86], [6.18, 4.6, 21.97], [0.02, 1.21, 22.0], [3.49, 6.76, 22.11], [1.42, 2.18, 22.47], [4.81, 2.13, 22.5], [3.12, 1.29, 23.06], [0.96, 3.73, 23.19], [5.24, 3.7, 23.21], [0.02, 2.24, 23.54], [3.12, 5.88, 23.9], [2.14, 4.43, 24.23], [4.06, 4.39, 24.25], [0.02, 6.83, 24.38], [1.71, 6.0, 24.94], [4.51, 5.95, 24.99], [0.38, 1.39, 25.35], [3.1, 6.91, 25.47], [3.07, 3.52, 25.44], [2.69, 1.53, 25.6], [1.66, 4.49, 25.89], [4.47, 4.44, 25.97], [6.19, 3.59, 26.51], [2.08, 6.02, 26.67], [4.01, 5.99, 26.71], [3.04, 4.5, 26.95], [3.08, 0.68, 27.43], [0.86, 6.69, 27.72], [5.13, 6.68, 27.79], [0.01, 1.67, 28.05], [4.53, 0.75, 28.41], [1.71, 0.72, 28.56], [2.77, 3.65, 28.73], [3.16, 1.69, 28.96], [6.11, 5.79, 28.98], [0.42, 3.8, 28.95], [1.35, 6.7, 29.38], [4.67, 6.72, 29.55], [2.92, 5.61, 29.9], [4.12, 0.74, 30.12], [2.39, 0.71, 30.25], [6.12, 6.76, 30.5], [0.0, 9.46, 6.68], [0.84, 8.09, 6.91], [5.42, 8.06, 6.91], [3.11, 10.61, 7.25], [1.47, 9.58, 7.51], [4.74, 9.53, 7.54], [5.82, 12.47, 8.12], [0.02, 10.51, 8.05], [3.14, 14.56, 8.03], [3.51, 12.61, 8.21], [1.49, 8.0, 8.49], [4.81, 7.96, 8.53], [0.05, 14.57, 8.97], [1.0, 9.56, 9.24], [5.25, 9.53, 9.27], [0.05, 8.05, 9.56], [3.14, 11.72, 10.02], [2.15, 10.24, 10.33], [4.08, 10.2, 10.36], [0.01, 12.68, 10.54], [1.72, 11.81, 11.04], [4.52, 11.75, 11.1], [3.51, 14.72, 11.39], [3.12, 12.73, 11.55], [3.09, 9.33, 11.57], [5.82, 14.86, 11.67], [1.68, 10.31, 12.04], [4.49, 10.25, 12.07], [6.18, 9.41, 12.63], [2.14, 11.86, 12.76], [4.06, 11.82, 12.78], [3.08, 10.37, 13.11], [6.18, 14.01, 13.48], [0.96, 12.55, 13.8], [5.24, 12.52, 13.83], [3.08, 14.96, 13.96], [1.39, 14.12, 14.51], [4.78, 14.07, 14.55], [2.71, 9.49, 14.9], [6.18, 15.03, 15.02], [0.02, 11.65, 15.04], [0.39, 9.66, 15.16], [1.42, 12.62, 15.51], [4.81, 12.57, 15.55], [3.12, 11.73, 16.11], [0.96, 14.17, 16.24], [5.24, 14.14, 16.26], [0.02, 12.68, 16.59], [0.02, 8.79, 16.95], [2.14, 14.86, 17.28], [4.06, 14.83, 17.3], [3.12, 9.74, 17.43], [4.81, 8.9, 17.99], [1.42, 8.85, 18.03], [0.39, 11.81, 18.38], [0.02, 9.81, 18.49], [3.08, 13.97, 18.52], [2.71, 11.98, 18.63], [1.68, 14.94, 18.99], [4.49, 14.88, 19.03], [6.18, 14.04, 19.58], [5.24, 8.95, 19.71], [0.96, 8.92, 19.74], [3.08, 15.0, 20.06], [3.08, 11.1, 20.43], [4.06, 9.64, 20.75], [2.14, 9.61, 20.78], [6.18, 12.05, 20.91], [4.49, 11.22, 21.47], [1.68, 11.16, 21.5], [2.71, 14.12, 21.86], [3.08, 12.13, 21.97], [3.12, 8.75, 22.0], [0.39, 14.29, 22.11], [4.52, 9.72, 22.47], [1.71, 9.66, 22.5], [0.02, 8.82, 23.06], [4.06, 11.27, 23.19], [2.14, 11.23, 23.21], [3.12, 9.78, 23.54], [0.02, 13.42, 23.9], [5.24, 11.96, 24.23], [0.96, 11.93, 24.25], [3.12, 14.37, 24.38], [4.81, 13.53, 24.94], [1.42, 13.48, 24.99], [3.47, 8.92, 25.35], [0.02, 14.45, 25.45], [6.18, 11.06, 25.48], [5.78, 9.06, 25.62], [4.79, 12.03, 25.92], [1.39, 11.97, 25.98], [3.1, 11.1, 26.51], [5.23, 13.57, 26.65], [0.95, 13.55, 26.71], [6.17, 12.06, 27.01], [6.1, 8.18, 27.44], [4.06, 14.27, 27.67], [2.13, 14.25, 27.78], [3.03, 9.19, 28.06], [1.33, 8.24, 28.44], [4.71, 8.23, 28.56], [5.88, 11.21, 28.86], [6.15, 9.19, 28.98], [3.16, 13.34, 28.94], [3.54, 11.33, 28.97], [4.62, 14.32, 29.33], [1.77, 14.26, 29.53], [0.03, 13.34, 29.93], [0.96, 8.25, 30.14], [5.22, 8.31, 30.23], [3.29, 14.29, 30.44], [2.56, 2.11, 50.92], [5.28, 0.7, 50.61], [1.2, 0.89, 49.93], [4.33, 2.59, 50.05], [0.45, 2.67, 49.38], [3.03, 0.31, 49.09], [4.5, 2.25, 48.03], [0.92, 0.78, 47.69], [3.15, 0.74, 47.09], [0.11, 2.7, 47.13], [2.34, 2.58, 46.53], [4.99, 0.46, 46.23], [0.18, 2.49, 45.07], [2.85, 0.62, 44.78], [5.11, 0.61, 44.19], [2.05, 2.5, 44.2], [4.3, 2.49, 43.62], [0.78, 0.62, 43.32], [2.18, 2.49, 42.14], [4.86, 0.62, 41.85], [0.91, 0.61, 41.26], [4.06, 2.5, 41.28], [0.11, 2.49, 40.69], [2.78, 0.62, 40.4], [4.19, 2.49, 39.22], [0.66, 0.62, 38.93], [2.92, 0.61, 38.34], [6.06, 2.5, 38.36], [2.11, 2.49, 37.77], [4.79, 0.62, 37.48], [0.01, 2.67, 36.26], [2.63, 0.57, 35.95], [4.84, 0.44, 35.42], [1.86, 2.42, 35.39], [4.1, 2.36, 34.78], [0.48, 0.85, 34.42], [2.07, 2.99, 33.38], [4.46, 0.38, 33.07], [0.39, 0.42, 32.47], [3.83, 2.25, 32.44], [5.91, 2.4, 32.17], [1.98, 1.34, 31.49], [2.56, 5.88, 50.92], [5.28, 4.47, 50.61], [1.2, 4.66, 49.93], [4.33, 6.36, 50.05], [0.45, 6.44, 49.38], [3.03, 4.08, 49.09], [4.5, 6.02, 48.03], [0.92, 4.54, 47.69], [3.15, 4.51, 47.09], [0.11, 6.46, 47.13], [2.34, 6.34, 46.53], [4.99, 4.23, 46.23], [0.18, 6.26, 45.07], [2.85, 4.38, 44.78], [5.11, 4.38, 44.19], [2.05, 6.27, 44.2], [4.3, 6.26, 43.62], [0.78, 4.38, 43.32], [2.18, 6.26, 42.14], [4.86, 4.38, 41.85], [0.91, 4.38, 41.26], [4.06, 6.27, 41.28], [0.11, 6.26, 40.69], [2.78, 4.38, 40.4], [4.19, 6.26, 39.22], [0.66, 4.38, 38.93], [2.92, 4.38, 38.34], [6.06, 6.27, 38.36], [2.11, 6.26, 37.77], [4.79, 4.38, 37.48], [6.12, 6.3, 36.29], [2.63, 4.32, 35.96], [4.87, 4.21, 35.43], [1.76, 6.17, 35.46], [4.04, 6.12, 34.8], [0.45, 4.66, 34.44], [1.96, 6.73, 33.45], [4.58, 4.29, 32.97], [0.6, 4.2, 32.48], [3.79, 6.17, 32.71], [6.04, 6.22, 31.88], [2.47, 5.06, 31.5], [2.56, 9.65, 50.92], [5.28, 8.24, 50.61], [1.2, 8.42, 49.93], [4.33, 10.12, 50.05], [0.45, 10.21, 49.38], [3.03, 7.84, 49.09], [4.5, 9.79, 48.03], [0.92, 8.31, 47.69], [3.15, 8.28, 47.09], [0.11, 10.23, 47.13], [2.34, 10.11, 46.53], [4.99, 7.99, 46.23], [0.18, 10.03, 45.07], [2.85, 8.15, 44.78], [5.11, 8.15, 44.19], [2.05, 10.03, 44.2], [4.3, 10.03, 43.62], [0.78, 8.15, 43.32], [2.18, 10.03, 42.14], [4.86, 8.15, 41.85], [0.91, 8.15, 41.26], [4.06, 10.03, 41.28], [0.11, 10.03, 40.69], [2.78, 8.15, 40.4], [4.19, 10.03, 39.22], [0.66, 8.15, 38.93], [2.92, 8.15, 38.34], [6.06, 10.03, 38.36], [2.11, 10.03, 37.77], [4.79, 8.15, 37.48], [0.03, 10.26, 36.34], [2.57, 8.03, 36.03], [4.76, 8.0, 35.47], [1.86, 9.91, 35.48], [4.0, 9.9, 35.19], [0.38, 8.36, 34.69], [1.97, 9.88, 33.38], [4.45, 8.14, 33.11], [0.51, 8.27, 32.67], [3.73, 9.92, 32.04], [5.88, 10.1, 32.08], [1.89, 8.7, 31.15], [2.56, 13.41, 50.92], [5.28, 12.01, 50.61], [1.2, 12.19, 49.93], [4.33, 13.89, 50.05], [0.45, 13.97, 49.38], [3.03, 11.61, 49.09], [4.5, 13.56, 48.03], [0.92, 12.08, 47.69], [3.15, 12.04, 47.09], [0.11, 14.0, 47.13], [2.34, 13.88, 46.53], [4.99, 11.76, 46.23], [0.18, 13.8, 45.07], [2.85, 11.92, 44.78], [5.11, 11.91, 44.19], [2.05, 13.8, 44.2], [4.3, 13.8, 43.62], [0.78, 11.92, 43.32], [2.18, 13.8, 42.14], [4.86, 11.92, 41.85], [0.91, 11.91, 41.26], [4.06, 13.8, 41.28], [0.11, 13.8, 40.69], [2.78, 11.92, 40.4], [4.19, 13.8, 39.22], [0.66, 11.92, 38.93], [2.92, 11.91, 38.34], [6.06, 13.8, 38.36], [2.11, 13.8, 37.77], [4.79, 11.92, 37.48], [6.19, 13.97, 36.25], [2.63, 11.88, 36.02], [4.86, 11.7, 35.45], [1.84, 13.67, 35.46], [4.03, 13.68, 34.86], [0.58, 12.02, 34.55], [1.82, 13.96, 33.31], [4.51, 11.66, 33.26], [0.71, 11.71, 32.59], [3.67, 13.38, 32.64], [5.94, 13.46, 31.73], [2.54, 11.78, 31.74]], "relaxed_positions_A": [[3.1, 1.93, 6.68], [3.94, 0.56, 6.91], [2.32, 0.53, 6.91], [0.01, 3.08, 7.25], [4.57, 2.04, 7.51], [1.64, 1.99, 7.54], [2.72, 4.94, 8.12], [3.12, 2.97, 8.05], [0.04, 7.03, 8.03], [0.41, 5.08, 8.21], [4.59, 0.47, 8.49], [1.71, 0.42, 8.53], [3.15, 7.03, 8.97], [4.1, 2.02, 9.24], [2.15, 1.99, 9.27], [3.15, 0.52, 9.56], [0.04, 4.18, 10.02], [5.25, 2.71, 10.33], [0.98, 2.67, 10.36], [3.11, 5.14, 10.54], [4.82, 4.28, 11.04], [1.42, 4.22, 11.1], [0.41, 7.19, 11.39], [0.02, 5.19, 11.55], [6.19, 1.8, 11.57], [2.72, 7.33, 11.67], [4.78, 2.77, 12.04], [1.39, 2.72, 12.07], [3.08, 1.88, 12.63], [5.24, 4.32, 12.76], [0.96, 4.29, 12.78], [6.18, 2.83, 13.11], [3.08, 6.47, 13.48], [4.06, 5.02, 13.8], [2.14, 4.98, 13.83], [6.18, 7.42, 13.96], [4.49, 6.59, 14.51], [1.68, 6.53, 14.55], [5.81, 1.96, 14.9], [3.08, 7.5, 15.02], [3.12, 4.12, 15.04], [3.49, 2.13, 15.16], [4.52, 5.09, 15.51], [1.71, 5.03, 15.55], [0.02, 4.2, 16.11], [4.06, 6.64, 16.24], [2.14, 6.6, 16.26], [3.12, 5.15, 16.59], [3.12, 1.25, 16.95], [5.24, 7.33, 17.28], [0.96, 7.3, 17.3], [0.02, 2.2, 17.43], [1.71, 1.37, 17.99], [4.52, 1.31, 18.03], [3.49, 4.27, 18.38], [3.12, 2.28, 18.49], [6.18, 6.43, 18.52], [5.81, 4.44, 18.63], [4.78, 7.4, 18.99], [1.39, 7.35, 19.03], [3.08, 6.51, 19.58], [2.14, 1.42, 19.71], [4.06, 1.38, 19.74], [6.18, 7.46, 20.06], [6.18, 3.57, 20.43], [0.96, 2.11, 20.75], [5.24, 2.08, 20.78], [3.08, 4.52, 20.91], [1.39, 3.68, 21.47], [4.78, 3.63, 21.5], [5.81, 6.59, 21.86], [6.18, 4.6, 21.97], [0.02, 1.21, 22.0], [3.49, 6.76, 22.11], [1.42, 2.18, 22.47], [4.81, 2.13, 22.5], [3.12, 1.29, 23.06], [0.96, 3.73, 23.19], [5.24, 3.7, 23.21], [0.02, 2.24, 23.54], [3.12, 5.88, 23.9], [2.14, 4.43, 24.23], [4.06, 4.39, 24.25], [0.02, 6.83, 24.38], [1.71, 6.0, 24.94], [4.51, 5.94, 24.99], [0.37, 1.38, 25.36], [3.1, 6.91, 25.46], [3.08, 3.52, 25.45], [2.69, 1.53, 25.62], [1.66, 4.48, 25.9], [4.48, 4.43, 25.98], [6.19, 3.59, 26.55], [2.11, 6.01, 26.66], [4.01, 5.99, 26.7], [3.05, 4.49, 26.97], [3.09, 0.67, 27.44], [0.88, 6.71, 27.71], [5.16, 6.68, 27.77], [0.02, 1.67, 28.07], [4.54, 0.76, 28.44], [1.72, 0.73, 28.58], [2.77, 3.64, 28.74], [3.17, 1.68, 28.98], [6.16, 5.76, 28.93], [0.4, 3.77, 29.07], [1.41, 6.7, 29.36], [4.72, 6.72, 29.53], [2.95, 5.59, 29.9], [4.15, 0.76, 30.2], [2.39, 0.72, 30.26], [6.2, 6.69, 30.49], [0.0, 9.46, 6.68], [0.84, 8.09, 6.91], [5.42, 8.06, 6.91], [3.11, 10.61, 7.25], [1.47, 9.58, 7.51], [4.74, 9.53, 7.54], [5.82, 12.47, 8.12], [0.02, 10.51, 8.05], [3.14, 14.56, 8.03], [3.51, 12.61, 8.21], [1.49, 8.0, 8.49], [4.81, 7.96, 8.53], [0.05, 14.57, 8.97], [1.0, 9.56, 9.24], [5.25, 9.53, 9.27], [0.05, 8.05, 9.56], [3.14, 11.72, 10.02], [2.15, 10.24, 10.33], [4.08, 10.2, 10.36], [0.01, 12.68, 10.54], [1.72, 11.81, 11.04], [4.52, 11.75, 11.1], [3.51, 14.72, 11.39], [3.12, 12.73, 11.55], [3.09, 9.33, 11.57], [5.82, 14.86, 11.67], [1.68, 10.31, 12.04], [4.49, 10.25, 12.07], [6.18, 9.41, 12.63], [2.14, 11.86, 12.76], [4.06, 11.82, 12.78], [3.08, 10.37, 13.11], [6.18, 14.01, 13.48], [0.96, 12.55, 13.8], [5.24, 12.52, 13.83], [3.08, 14.96, 13.96], [1.39, 14.12, 14.51], [4.78, 14.07, 14.55], [2.71, 9.49, 14.9], [6.18, 15.03, 15.02], [0.02, 11.65, 15.04], [0.39, 9.66, 15.16], [1.42, 12.62, 15.51], [4.81, 12.57, 15.55], [3.12, 11.73, 16.11], [0.96, 14.17, 16.24], [5.24, 14.14, 16.26], [0.02, 12.68, 16.59], [0.02, 8.79, 16.95], [2.14, 14.86, 17.28], [4.06, 14.83, 17.3], [3.12, 9.74, 17.43], [4.81, 8.9, 17.99], [1.42, 8.85, 18.03], [0.39, 11.81, 18.38], [0.02, 9.81, 18.49], [3.08, 13.97, 18.52], [2.71, 11.98, 18.63], [1.68, 14.94, 18.99], [4.49, 14.88, 19.03], [6.18, 14.04, 19.58], [5.24, 8.95, 19.71], [0.96, 8.92, 19.74], [3.08, 15.0, 20.06], [3.08, 11.1, 20.43], [4.06, 9.64, 20.75], [2.14, 9.61, 20.78], [6.18, 12.05, 20.91], [4.49, 11.22, 21.47], [1.68, 11.16, 21.5], [2.71, 14.12, 21.86], [3.08, 12.13, 21.97], [3.12, 8.75, 22.0], [0.39, 14.29, 22.11], [4.52, 9.72, 22.47], [1.71, 9.66, 22.5], [0.02, 8.82, 23.06], [4.06, 11.27, 23.19], [2.14, 11.23, 23.21], [3.12, 9.78, 23.54], [0.02, 13.42, 23.9], [5.24, 11.96, 24.23], [0.96, 11.93, 24.25], [3.12, 14.37, 24.38], [4.81, 13.53, 24.94], [1.42, 13.48, 24.99], [3.47, 8.9, 25.35], [0.01, 14.46, 25.46], [6.19, 11.07, 25.48], [5.79, 9.08, 25.6], [4.79, 12.03, 25.93], [1.39, 11.98, 26.0], [3.1, 11.14, 26.54], [5.23, 13.58, 26.66], [0.95, 13.56, 26.71], [6.17, 12.07, 27.02], [6.15, 8.19, 27.4], [4.06, 14.27, 27.71], [2.12, 14.24, 27.8], [3.08, 9.22, 27.99], [1.4, 8.24, 28.4], [4.76, 8.25, 28.51], [5.89, 11.25, 28.87], [6.23, 9.24, 28.93], [3.15, 13.34, 28.97], [3.54, 11.3, 29.14], [4.6, 14.32, 29.36], [1.76, 14.27, 29.56], [0.02, 13.37, 29.97], [1.06, 8.26, 30.12], [5.47, 8.2, 30.05], [3.27, 14.29, 30.46], [2.45, 2.17, 50.92], [5.18, 0.76, 50.61], [1.09, 0.95, 49.93], [4.22, 2.64, 50.05], [0.34, 2.73, 49.38], [2.92, 0.36, 49.09], [4.39, 2.31, 48.03], [0.81, 0.83, 47.69], [3.04, 0.8, 47.09], [0.01, 2.75, 47.14], [2.24, 2.63, 46.53], [4.88, 0.51, 46.23], [0.07, 2.55, 45.07], [2.74, 0.67, 44.78], [5.0, 0.67, 44.19], [1.94, 2.55, 44.2], [4.19, 2.55, 43.62], [0.67, 0.67, 43.32], [2.08, 2.55, 42.14], [4.75, 0.67, 41.86], [0.81, 0.67, 41.26], [3.95, 2.55, 41.28], [-0.0, 2.55, 40.7], [2.68, 0.67, 40.4], [4.08, 2.55, 39.22], [0.55, 0.67, 38.93], [2.81, 0.67, 38.34], [5.95, 2.55, 38.36], [2.0, 2.55, 37.77], [4.68, 0.67, 37.48], [-0.08, 2.73, 36.28], [2.5, 0.61, 35.97], [4.75, 0.52, 35.39], [1.77, 2.48, 35.37], [3.97, 2.43, 34.88], [0.36, 0.92, 34.43], [2.01, 3.03, 33.37], [4.33, 0.44, 33.16], [0.29, 0.48, 32.4], [3.77, 2.27, 32.38], [5.83, 2.44, 32.26], [1.9, 1.37, 31.46], [2.45, 5.93, 50.92], [5.18, 4.53, 50.61], [1.09, 4.71, 49.93], [4.22, 6.41, 50.05], [0.34, 6.5, 49.38], [2.92, 4.13, 49.09], [4.39, 6.08, 48.03], [0.81, 4.6, 47.69], [3.04, 4.56, 47.09], [0.01, 6.52, 47.14], [2.24, 6.4, 46.53], [4.88, 4.28, 46.23], [0.07, 6.32, 45.07], [2.74, 4.44, 44.78], [5.0, 4.43, 44.19], [1.94, 6.32, 44.2], [4.19, 6.32, 43.62], [0.67, 4.44, 43.32], [2.08, 6.32, 42.14], [4.75, 4.44, 41.86], [0.81, 4.43, 41.26], [3.95, 6.32, 41.28], [-0.0, 6.32, 40.7], [2.68, 4.44, 40.4], [4.08, 6.32, 39.22], [0.55, 4.44, 38.93], [2.81, 4.43, 38.34], [5.95, 6.32, 38.36], [2.0, 6.32, 37.77], [4.68, 4.44, 37.48], [6.03, 6.37, 36.32], [2.53, 4.39, 35.99], [4.78, 4.26, 35.42], [1.66, 6.23, 35.46], [3.95, 6.21, 34.84], [0.4, 4.7, 34.46], [1.89, 6.8, 33.47], [4.52, 4.34, 33.04], [0.54, 4.21, 32.48], [3.72, 6.2, 32.74], [6.05, 6.22, 31.86], [2.46, 5.13, 31.51], [2.45, 9.7, 50.92], [5.18, 8.29, 50.61], [1.09, 8.48, 49.93], [4.22, 10.18, 50.05], [0.34, 10.26, 49.38], [2.92, 7.9, 49.09], [4.39, 9.84, 48.03], [0.81, 8.37, 47.69], [3.04, 8.33, 47.09], [0.01, 10.29, 47.14], [2.24, 10.17, 46.53], [4.88, 8.05, 46.23], [0.07, 10.08, 45.07], [2.74, 8.21, 44.78], [5.0, 8.2, 44.19], [1.94, 10.09, 44.2], [4.19, 10.08, 43.62], [0.67, 8.21, 43.32], [2.08, 10.08, 42.14], [4.75, 8.21, 41.86], [0.81, 8.2, 41.26], [3.95, 10.09, 41.28], [-0.0, 10.08, 40.7], [2.68, 8.21, 40.4], [4.08, 10.08, 39.22], [0.55, 8.21, 38.93], [2.81, 8.2, 38.34], [5.95, 10.09, 38.36], [2.0, 10.08, 37.77], [4.68, 8.21, 37.48], [-0.13, 10.24, 36.35], [2.45, 8.12, 36.05], [4.63, 8.11, 35.47], [1.71, 10.01, 35.47], [3.85, 9.98, 35.09], [0.25, 8.38, 34.66], [1.77, 9.91, 33.37], [4.38, 8.15, 32.94], [0.43, 8.28, 32.67], [3.48, 10.11, 32.07], [5.67, 10.03, 31.91], [1.89, 8.73, 31.17], [2.45, 13.47, 50.92], [5.18, 12.06, 50.61], [1.09, 12.25, 49.93], [4.22, 13.95, 50.05], [0.34, 14.03, 49.38], [2.92, 11.66, 49.09], [4.39, 13.61, 48.03], [0.81, 12.13, 47.69], [3.04, 12.1, 47.09], [0.01, 14.05, 47.14], [2.24, 13.93, 46.53], [4.88, 11.82, 46.23], [0.07, 13.85, 45.07], [2.74, 11.97, 44.78], [5.0, 11.97, 44.19], [1.94, 13.86, 44.2], [4.19, 13.85, 43.62], [0.67, 11.97, 43.32], [2.08, 13.85, 42.14], [4.75, 11.97, 41.86], [0.81, 11.97, 41.26], [3.95, 13.86, 41.28], [-0.0, 13.85, 40.7], [2.68, 11.97, 40.4], [4.08, 13.85, 39.22], [0.55, 11.97, 38.93], [2.81, 11.97, 38.34], [5.95, 13.86, 38.36], [2.0, 13.85, 37.77], [4.68, 11.97, 37.48], [6.08, 13.97, 36.27], [2.48, 11.93, 36.04], [4.74, 11.78, 35.44], [1.73, 13.77, 35.45], [3.92, 13.71, 34.93], [0.45, 11.99, 34.53], [1.7, 14.07, 33.36], [4.42, 11.71, 33.19], [0.43, 11.69, 32.54], [3.49, 13.48, 32.63], [5.85, 13.52, 31.75], [2.32, 11.86, 31.84]], "largest_force_eV_per_A": 0.096}, "run_times": ["structure search with the learned potential PET-MAD and D3 (392 atoms): 1,547 s on 16 vCPUs (AMD EPYC).", "r²SCAN+rVV10 potentials and edges of a bulk crystal in our DFT code, 2 runs (6 to 32 atoms): 4 to 14 s each on 16 vCPUs (AMD EPYC).", "HSE06 band edges of a bulk crystal in our DFT code, 2 runs (6 to 32 atoms): 6 to 16 s each on 16 vCPUs (AMD EPYC, Intel Xeon).", "r²SCAN+rVV10 relaxation of a slab in our DFT code (392 atoms): 2,520 s on 60 vCPUs (AMD EPYC).", "r²SCAN+rVV10 single point of a slab in our DFT code (392 atoms): 214 s on 60 vCPUs (AMD EPYC).", "r²SCAN+rVV10 relaxation of a slab in our DFT code, 2 runs (168 to 224 atoms): 378 to 404 s each on 16 vCPUs (AMD EPYC, Intel Xeon).", "r²SCAN+rVV10 single point of a slab in our DFT code, 2 runs (168 to 224 atoms): 72 to 151 s each on 16 vCPUs (AMD EPYC, Intel Xeon)."]}